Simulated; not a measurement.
{"material": "P4/mmm TlAlF₄(001) on Fd-3m C(100)", "family": "junctions of semiconductors and insulators", "design": {"substrate": "C", "film": "TlAlF4", "fit": 1}, "method": "One abrupt interface between two stoichiometric slabs in vacuum, at 0 K, with the film strained to the substrate. Each crystal was relaxed beforehand in r²SCAN+rVV10 in VASP. The learned potential PET-MAD ranked its faces and endings, and with D3 chose the arrangement, and but for a ferromagnet set the film's thinning and inner displacements and each slab's far face, which DFT holds as they are. r²SCAN+rVV10 in our DFT code (PAW, 480 eV, dipole correction) relaxed up to 6 Å on each side of the interface, and the same atoms of each slab alone, for up to three pairs of endings. The values are those of the pair with the highest work of separation less what its two cuts cost in the potential. Band edges are those of the unstrained bulk crystals in HSE06, plus any spin–orbit shift from r²SCAN in VASP, lined up by the atoms' potentials in each slab's middle, and followed to the interface along any field there.", "check_against_measurements": {"summary": "The valence offsets were compared with published measurements on 103 pairs, whatever face was measured, and the conduction offsets on 40, many of them derived from measured gaps. They were 0.91 and 0.93 eV off (root mean square). Half of the valence offsets were within 0.38 eV, but 19 missed by over 1 eV, and the worst by 3.9 eV. Sorted afterwards, those with a face that is said to be made neutral by a partly filled plane, or with a warning of a field, did no better than predicting no change, and those with a gap of over 6 eV were about 1.2 eV off. The work and the dipole are unchecked. About a fifth of the library was added after this comparison: most of its magnets, ordered alloys and semimetals, every crystal of over 24 atoms, and those with Pr, Nd or a noble gas.", "properties": {"valence offset": {"bar": "missed, with a mean error in a change of 0.92 eV, against a bar of 0.35 and 1.76 for predicting no change", "least_change_taken_as_resolved": "0.95 eV"}, "conduction offset": {"bar": "missed, with a mean error in a change of 0.70 eV, against a bar of 0.35 and 1.42 for predicting no change", "least_change_taken_as_resolved": "0.95 eV"}}}, "known_limit": "Our DFT code often warns that a k-mesh, which is shifted off Γ, lacks the crystal's symmetry. For 107 bulk crystals with that warning, the HSE06 gaps were within 0.1 eV of VASP's. Its effect on the slabs is untested. A slab of diamond, Si, Ge or a Si–Ge alloy has its far face, away from the interface, capped with hydrogen, which the counts of atoms include.", "warnings": ["TlAlF₄'s bare levels, and so the dipole, are those of its partly filled plane, and may be far from a real surface's.", "Nothing tests whether the two crystals would react, or whether this interface could be grown. Other faces, endings or oxygen contents can give very different values."], "caution": "Some of these results are doubtful; see the notes after them.", "substrate": {"formula": "C", "space_group": "Fd-3m", "lattice_lengths_A": [3.559, 3.559, 3.559], "face": "(100)", "cells_in_the_ending": 1, "outer_planes_before_relaxing": "C, C at 0.9 Å, C at 1.8 Å, C at 2.7 Å", "hse06_gap_eV": 5.3, "spin_orbit_coupling_included": false, "bare_ionisation_energy_eV": 6.67, "bare_electron_affinity_eV": 1.37}, "film": {"formula": "TlAlF4", "space_group": "P4/mmm", "lattice_lengths_A": [3.623, 3.623, 6.263], "face": "(001)", "cells_in_the_ending": 2, "outer_planes_before_relaxing": "Tl, F₂ at 1.4 Å", "hse06_gap_eV": 5.26, "spin_orbit_coupling_included": true, "bare_ionisation_energy_eV": 6.73, "bare_electron_affinity_eV": 1.47}, "fit": "2 cells of TlAlF₄(001) on 4 of C(100), with [1-10] along [011], in 25.3 Å² and 108 atoms; the film is strained by −1.8% and −1.8% in the plane and +1.6% along its normal", "values": {"valence_offset_eV": -0.67, "conduction_offset_eV": -0.71, "work_of_separation_J_per_m2": 0.31, "shortest_distance_across_A": 3.05, "interface_dipole_eV": -0.61, "alignment": "staggered (type II), with the lower conduction edge in TlAlF₄ and the higher valence edge in C"}, "standard_errors": {}, "definitions": {"valence_offset_eV": "The film's valence edge less the substrate's.", "conduction_offset_eV": "The film's conduction edge less the substrate's.", "work_of_separation_J_per_m2": "The energy to part the interface into two relaxed slabs, with the film still strained.", "shortest_distance_across_A": "The shortest distance between an atom of the substrate and one of the film.", "interface_dipole_eV": "How far joining raises the film's levels against the substrate's, from where a common vacuum level puts them."}, "search": ["the learned potential PET-MAD, with D3's dispersion, relaxed 32 placings, and has a work of separation of 0.24 J/m² for this one", "C ends, before relaxing and in one cell of its face, in C, C at 0.9 Å, C at 1.8 Å, C at 2.7 Å", "TlAlF₄(001) is made neutral by a partly filled outer plane, and ends, before relaxing and in 2 cells of its face, in Tl, F₂ at 1.4 Å"], "other_endings": [], "bonding": "shortest distance across 3.05 Å (Tl–C, the film's atom first); contacts within 1.17 times their covalent radii and 0.7 Å of both atoms' shortest: none", "structure": {"cell_A": [[5.033, 0.0, 0.0], [0.0, 5.033, 0.0], [0.0, 0.0, 48.0]], "symbols": "C C C C C C C C C C C C C C C C H H C C C C C C C C C C C C C C C C H H C C C C C C C C C C C C C C C C H H C C C C C C C C C C C C C C C C H H Tl F F Al F F Al F F F F Tl Tl F F Al F F Al F F F F Tl Tl F F Al F F Al F F F F Tl", "substrate_atoms": 72, "positions_from_the_learned_potential_A": [[0.15, 1.26, 7.6], [5.03, 0.0, 8.43], [1.26, 0.0, 9.33], [1.26, 1.26, 10.22], [5.03, 1.26, 11.1], [0.0, 0.0, 11.99], [1.26, 0.0, 12.88], [1.26, 1.26, 13.77], [0.0, 1.26, 14.66], [0.0, 0.0, 15.55], [1.26, 0.0, 16.44], [1.27, 1.26, 17.32], [0.0, 1.26, 18.15], [5.03, 0.0, 18.98], [1.17, 5.03, 20.03], [0.69, 1.26, 20.71], [4.79, 1.26, 6.58], [1.15, 1.26, 7.35], [0.15, 3.78, 7.6], [5.03, 2.52, 8.43], [1.26, 2.52, 9.33], [1.26, 3.77, 10.22], [5.03, 3.77, 11.1], [0.0, 2.52, 11.99], [1.26, 2.52, 12.88], [1.26, 3.77, 13.77], [0.0, 3.77, 14.66], [0.0, 2.52, 15.55], [1.26, 2.52, 16.44], [1.27, 3.77, 17.33], [5.03, 3.78, 18.15], [5.03, 2.52, 18.98], [1.17, 2.52, 20.02], [0.69, 3.77, 20.69], [4.79, 3.78, 6.58], [1.15, 3.77, 7.35], [2.66, 1.26, 7.6], [2.51, 0.0, 8.43], [3.77, 0.0, 9.33], [3.78, 1.26, 10.22], [2.52, 1.26, 11.1], [2.52, 0.0, 11.99], [3.77, 0.0, 12.88], [3.77, 1.26, 13.77], [2.52, 1.26, 14.66], [2.52, 0.0, 15.55], [3.77, 0.0, 16.44], [3.76, 1.26, 17.32], [2.52, 1.26, 18.28], [2.52, 0.0, 19.22], [3.86, 5.03, 20.03], [4.34, 1.26, 20.71], [2.27, 1.26, 6.58], [3.67, 1.26, 7.35], [2.66, 3.78, 7.6], [2.51, 2.52, 8.43], [3.77, 2.52, 9.33], [3.78, 3.77, 10.22], [2.52, 3.77, 11.1], [2.52, 2.52, 11.99], [3.77, 2.52, 12.88], [3.77, 3.77, 13.77], [2.52, 3.77, 14.66], [2.52, 2.52, 15.55], [3.77, 2.52, 16.44], [3.76, 3.78, 17.33], [2.52, 3.77, 18.28], [2.52, 2.52, 19.22], [3.86, 2.52, 20.03], [4.34, 3.77, 20.7], [2.27, 3.78, 6.58], [3.67, 3.77, 7.35], [4.97, 3.82, 41.42], [4.96, 1.28, 40.46], [2.47, 3.85, 40.46], [4.98, 1.3, 38.69], [3.46, 0.31, 38.64], [0.92, 4.8, 38.68], [2.46, 3.82, 38.69], [1.46, 2.3, 38.7], [3.99, 2.84, 38.7], [4.99, 1.33, 36.91], [2.45, 3.8, 36.91], [4.98, 3.82, 35.51], [2.47, 1.3, 35.51], [4.98, 1.3, 34.12], [2.46, 3.82, 34.12], [4.98, 1.3, 32.33], [3.72, 0.04, 32.33], [1.2, 0.04, 32.33], [2.46, 3.82, 32.33], [1.2, 2.56, 32.33], [3.72, 2.56, 32.33], [4.98, 1.3, 30.55], [2.46, 3.82, 30.55], [4.98, 3.82, 29.15], [2.47, 1.3, 29.15], [4.9, 1.26, 27.78], [2.55, 3.87, 27.78], [4.97, 1.32, 26.0], [3.97, 4.84, 25.91], [1.47, 0.33, 26.04], [2.45, 3.84, 26.0], [0.94, 2.84, 26.15], [3.44, 2.31, 25.99], [0.01, 1.39, 24.24], [2.36, 3.8, 24.23], [2.47, 1.3, 23.24]], "relaxed_positions_A": [[0.15, 1.26, 7.6], [5.03, 0.0, 8.43], [1.26, 0.0, 9.33], [1.26, 1.26, 10.22], [5.03, 1.26, 11.1], [0.0, 0.0, 11.99], [1.26, 0.0, 12.88], [1.26, 1.26, 13.77], [0.0, 1.26, 14.66], [0.0, 0.0, 15.55], [1.26, 0.0, 16.44], [1.27, 1.26, 17.33], [0.0, 1.26, 18.15], [5.03, 0.0, 18.98], [1.16, 5.03, 20.04], [0.69, 1.26, 20.73], [4.79, 1.26, 6.58], [1.15, 1.26, 7.35], [0.15, 3.78, 7.6], [5.03, 2.52, 8.43], [1.26, 2.52, 9.33], [1.26, 3.77, 10.22], [5.03, 3.77, 11.1], [0.0, 2.52, 11.99], [1.26, 2.52, 12.88], [1.26, 3.77, 13.77], [0.0, 3.77, 14.66], [0.0, 2.52, 15.55], [1.26, 2.52, 16.44], [1.27, 3.77, 17.33], [5.03, 3.77, 18.15], [5.03, 2.52, 18.99], [1.17, 2.52, 20.04], [0.69, 3.77, 20.72], [4.79, 3.78, 6.58], [1.15, 3.77, 7.35], [2.66, 1.26, 7.6], [2.51, 0.0, 8.43], [3.77, 0.0, 9.33], [3.78, 1.26, 10.22], [2.52, 1.26, 11.1], [2.52, 0.0, 11.99], [3.77, 0.0, 12.88], [3.77, 1.26, 13.77], [2.52, 1.26, 14.66], [2.52, 0.0, 15.55], [3.77, 0.0, 16.44], [3.76, 1.26, 17.33], [2.52, 1.26, 18.29], [2.52, 0.0, 19.24], [3.87, 5.03, 20.04], [4.34, 1.26, 20.73], [2.27, 1.26, 6.58], [3.67, 1.26, 7.35], [2.66, 3.78, 7.6], [2.51, 2.52, 8.43], [3.77, 2.52, 9.33], [3.78, 3.77, 10.22], [2.52, 3.77, 11.1], [2.52, 2.52, 11.99], [3.77, 2.52, 12.88], [3.77, 3.77, 13.77], [2.52, 3.77, 14.66], [2.52, 2.52, 15.55], [3.77, 2.52, 16.44], [3.76, 3.77, 17.33], [2.52, 3.78, 18.3], [2.52, 2.52, 19.24], [3.87, 2.52, 20.04], [4.34, 3.77, 20.72], [2.27, 3.78, 6.58], [3.67, 3.77, 7.35], [4.97, 3.81, 41.28], [4.97, 1.28, 40.32], [2.47, 3.85, 40.32], [4.98, 1.3, 38.55], [3.46, 0.31, 38.5], [0.93, 4.8, 38.54], [2.46, 3.82, 38.55], [1.47, 2.3, 38.57], [4.0, 2.84, 38.56], [5.0, 1.33, 36.78], [2.46, 3.8, 36.78], [4.99, 3.82, 35.38], [2.47, 1.3, 35.38], [4.99, 1.3, 33.98], [2.47, 3.82, 33.98], [4.99, 1.3, 32.2], [3.73, 0.04, 32.2], [1.21, 0.04, 32.2], [2.47, 3.82, 32.2], [1.21, 2.56, 32.2], [3.73, 2.56, 32.2], [4.99, 1.3, 30.41], [2.47, 3.82, 30.41], [4.99, 3.82, 29.02], [2.47, 1.3, 29.02], [4.91, 1.25, 27.62], [2.55, 3.86, 27.62], [4.98, 1.32, 25.85], [3.97, 4.84, 25.75], [1.48, 0.33, 25.88], [2.46, 3.83, 25.85], [0.94, 2.84, 25.99], [3.44, 2.3, 25.82], [0.02, 1.39, 24.09], [2.36, 3.8, 24.08], [2.49, 1.3, 23.2]], "largest_force_eV_per_A": 0.069}, "notes_on_the_results": {"warnings": ["Alone, the slab of C has states deep in its gap, as a face that isn't fully reconstructed does. Its bare levels, the dipole and the work may therefore be far from a real surface's."]}, "run_times": ["structure search with the learned potential PET-MAD and D3 (108 atoms): 344 s on 16 vCPUs (AMD EPYC).", "r²SCAN+rVV10 potentials and edges of a bulk crystal in our DFT code, 2 runs (2 to 6 atoms): 4 to 7 s each on 16 vCPUs (AMD EPYC).", "HSE06 band edges of a bulk crystal in our DFT code, 2 runs (2 to 6 atoms): 4 to 8 s each on 16 vCPUs (AMD EPYC, Intel Xeon).", "r²SCAN+rVV10 relaxation of a slab in our DFT code, 3 runs (36 to 108 atoms): 28 to 362 s each on 16 vCPUs (AMD EPYC).", "r²SCAN+rVV10 single point of a slab in our DFT code, 3 runs (36 to 108 atoms): 11 to 43 s each on 16 vCPUs (AMD EPYC)."]}